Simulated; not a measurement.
{"material": "P4mm PbTiO₃(100) on F-43m GaSb(110)", "family": "junctions of semiconductors and insulators", "design": {"substrate": "GaSb", "film": "PbTiO3", "fit": 1}, "method": "One abrupt interface between two stoichiometric slabs in vacuum, at 0 K, with the film strained to the substrate. Indices are on the axes of each space group's standard setting. Each crystal was relaxed beforehand in r²SCAN+rVV10 in VASP. The learned potential PET-MAD ranked its faces and endings, and with D3 chose the arrangement, and but for magnetic metals and some other magnets set the film's thinning and inner displacements and each slab's far face, which DFT holds as they are. r²SCAN+rVV10 in our DFT code (PAW, 480 eV, dipole correction) relaxed up to 6 Å on each side of the interface, and the same atoms of each slab alone, for up to three pairs of endings. The values are those of the pair with the highest work of separation less the cost of its two cuts, which is the potential's less what the bare slabs gain in DFT. Band edges are those of the unstrained bulk crystals in HSE06, plus any spin–orbit shift from r²SCAN in VASP, lined up by the atoms' potentials in each slab's middle, and followed to the interface along any field there.", "check_against_measurements": {"summary": "The valence offsets were compared with published measurements on 103 pairs, whatever face was measured, and the conduction offsets on 40, many of them derived from measured gaps. They were 0.91 and 0.93 eV off (root mean square). Half of the valence offsets were within 0.38 eV, but 19 missed by over 1 eV, and the worst by 3.9 eV. Sorted afterwards, those with a face that is said to be made neutral by a partly filled plane, or with a warning of a field, did no better than predicting no change, and those with a gap of over 6 eV were about 1.2 eV off. The work and the dipole are unchecked. About a fifth of the library was added after this comparison: most of its magnets, ordered alloys and semimetals, every crystal of over 24 atoms, and those with Pr, Nd or a noble gas.", "properties": {"valence offset": {"bar": "missed, with a mean error in a change of 0.92 eV, against a bar of 0.35 and 1.76 for predicting no change", "least_change_taken_as_resolved": "0.95 eV"}, "conduction offset": {"bar": "missed, with a mean error in a change of 0.70 eV, against a bar of 0.35 and 1.42 for predicting no change", "least_change_taken_as_resolved": "0.95 eV"}}}, "known_limit": "Our DFT code often warns that a k-mesh, which is shifted off Γ, lacks the crystal's symmetry. For 107 bulk crystals with that warning, the HSE06 gaps were within 0.1 eV of VASP's. Its effect on the slabs is untested.", "warnings": ["Nothing tests how far the two crystals would react in time, or whether this interface could be grown. Other faces, endings or oxygen contents can give very different values."], "caution": "Some of these results are doubtful; see the notes after them.", "substrate": {"formula": "GaSb", "space_group": "F-43m", "lattice_lengths_A": [6.11, 6.11, 6.11], "face": "(110)", "cells_in_the_ending": 1, "outer_planes_before_relaxing": "GaSb, GaSb at 2.2 Å", "on_the_relaxed_bare_face": "each element's outermost atom lies at a depth of 0.0 Å for Sb and 0.8 Å for Ga", "hse06_gap_eV": 0.61, "r2scan_rvv10_gap_without_spin_orbit_coupling_eV": 0.49, "spin_orbit_coupling_included": true, "bare_ionisation_energy_eV": 4.56, "bare_electron_affinity_eV": 3.95}, "film": {"formula": "PbTiO3", "space_group": "P4mm", "lattice_lengths_A": [3.895, 3.895, 4.133], "face": "(100)", "cells_in_the_ending": 1, "outer_planes_before_relaxing": "TiO₂, PbO at 1.9 Å", "on_the_relaxed_bare_face": "each element's outermost atom lies at a depth of 0.0 Å for O, 0.2 Å for Ti and 1.5 Å for Pb", "note": "The lattice lengths are the unstrained crystal's, and the bare levels the strained film's.", "hse06_gap_eV": 2.86, "r2scan_rvv10_gap_without_spin_orbit_coupling_eV": 2.0, "spin_orbit_coupling_included": true, "bare_ionisation_energy_eV": 5.97, "bare_electron_affinity_eV": 3.11}, "fit": "3 cells of PbTiO₃(100) on 2 of GaSb(110), with [001] along [1-10], in 52.8 Å² and 119 atoms; the film is strained by +4.6% and +4.5% in the plane and −3.2% along its normal", "values": {"valence_offset_eV": -1.96, "conduction_offset_eV": 0.29, "work_of_separation_J_per_m2": 0.63, "shortest_distance_across_A": 1.95, "interface_dipole_eV": -0.55, "alignment": "straddling (type I), with the lower conduction edge in GaSb and the higher valence edge in GaSb"}, "standard_errors": {}, "definitions": {"valence_offset_eV": "The film's valence edge less the substrate's.", "conduction_offset_eV": "The film's conduction edge less the substrate's.", "work_of_separation_J_per_m2": "The energy to part the interface into two relaxed slabs, with the film still strained.", "shortest_distance_across_A": "The shortest distance between an atom of the substrate and one of the film.", "interface_dipole_eV": "How far joining raises the film's levels against the substrate's, from where a common vacuum level puts them."}, "search": ["the learned potential PET-MAD, with D3's dispersion, relaxed 32 placings of 2 pairs of endings, and has a work of separation of 0.57 J/m² for this one", "GaSb ends, before relaxing and in one cell of its face, in GaSb, GaSb at 2.2 Å", "PbTiO₃ ends, before relaxing and in one cell of its face, in TiO₂, PbO at 1.9 Å"], "other_endings": ["in the same DFT with PbTiO₃ ending in PbO, TiO₂ at 1.9 Å, which ranks 0.40 J/m² behind: valence offset −0.85 eV, conduction offset +1.39 eV, dipole −0.11 eV and work of separation 0.25 J/m², with a bare ionisation energy of 5.31 eV for PbTiO₃ and O–Sb nearest across (its joined cell's furthest atom, of Ga, moved 0.65 Å)"], "bonding": "shortest distance across 1.95 Å (O–Ga, the film's atom first); contacts within 1.17 times their covalent radii and 0.7 Å of both atoms' shortest: O–Ga 1.9 per nm² at 1.95 Å, Ti–Sb 3.8 per nm² at 2.82–3.00 Å", "structure": {"cell_A": [[4.32, 0.0, 0.0], [0.0, 12.219, 0.0], [0.0, 0.0, 56.0]], "symbols": "Ga Sb Ga Sb Ga Sb Ga Sb Ga Sb Ga Sb Ga Sb Ga Sb Ga Sb Ga Sb Ga Sb Ga Sb Ga Sb Ga Sb Ga Sb Ga Sb Ga Sb Ga Sb Ga Sb Ga Sb Ga Sb Ga Sb Pb O Ti O O Pb O Ti O O Pb O Ti O O Pb O Ti O O Pb O Ti O O Pb O Ti O O Pb O Ti O O Pb O Ti O O Pb O Ti O O Pb O Ti O O Pb O Ti O O Pb O Ti O O Pb O Ti O O Pb O Ti O O Pb O Ti O O", "substrate_atoms": 44, "positions_from_the_learned_potential_A": [[4.31, 0.46, 8.08], [2.15, 1.74, 7.3], [2.16, 3.03, 9.64], [0.0, 4.57, 9.77], [0.0, 0.01, 11.91], [2.16, 1.55, 11.87], [2.16, 3.05, 14.06], [0.0, 4.58, 14.06], [0.0, 0.0, 16.22], [2.16, 1.53, 16.22], [2.16, 3.05, 18.38], [0.0, 4.58, 18.38], [0.0, 0.0, 20.54], [2.16, 1.53, 20.54], [2.16, 3.05, 22.7], [0.0, 4.58, 22.7], [0.0, 12.12, 24.94], [2.16, 1.4, 24.77], [2.15, 2.88, 26.89], [4.31, 4.37, 26.71], [4.3, 0.41, 29.47], [2.15, 1.96, 29.32], [4.31, 6.57, 8.08], [2.15, 7.85, 7.3], [2.16, 9.14, 9.64], [0.0, 10.68, 9.77], [0.0, 6.12, 11.91], [2.16, 7.66, 11.87], [2.16, 9.16, 14.06], [0.0, 10.69, 14.06], [0.0, 6.11, 16.22], [2.16, 7.64, 16.22], [2.16, 9.16, 18.38], [0.0, 10.69, 18.38], [0.0, 6.11, 20.54], [2.16, 7.64, 20.54], [2.16, 9.16, 22.7], [0.0, 10.69, 22.7], [4.32, 6.2, 24.8], [2.16, 7.75, 24.91], [2.15, 9.29, 27.14], [4.31, 10.84, 27.31], [0.05, 6.19, 28.48], [2.21, 7.47, 29.08], [3.58, 9.79, 48.64], [2.2, 11.58, 48.7], [1.74, 11.69, 46.92], [4.29, 11.53, 46.91], [2.13, 9.55, 46.87], [3.69, 9.7, 44.94], [2.19, 11.56, 44.97], [1.74, 11.73, 43.1], [4.31, 11.57, 43.1], [2.09, 9.54, 43.1], [3.71, 9.71, 41.21], [2.18, 11.56, 41.22], [1.74, 11.73, 39.33], [4.31, 11.57, 39.33], [2.09, 9.54, 39.33], [3.71, 9.71, 37.44], [2.18, 11.56, 37.44], [1.72, 11.75, 35.6], [4.28, 11.58, 35.6], [2.15, 9.52, 35.57], [3.73, 9.61, 33.81], [2.01, 11.48, 33.67], [1.79, 11.72, 31.89], [0.05, 11.78, 31.25], [2.05, 9.7, 31.73], [3.58, 1.64, 48.64], [2.2, 3.43, 48.7], [1.74, 3.54, 46.92], [4.29, 3.38, 46.91], [2.13, 1.41, 46.87], [3.69, 1.55, 44.94], [2.19, 3.42, 44.97], [1.74, 3.59, 43.1], [4.31, 3.42, 43.1], [2.09, 1.39, 43.1], [3.71, 1.56, 41.21], [2.18, 3.41, 41.22], [1.74, 3.59, 39.33], [4.31, 3.42, 39.33], [2.09, 1.39, 39.33], [3.71, 1.56, 37.44], [2.18, 3.41, 37.44], [1.75, 3.65, 35.56], [0.0, 3.49, 35.56], [2.07, 1.36, 35.57], [3.82, 1.65, 33.65], [2.2, 3.39, 33.71], [1.78, 3.52, 31.85], [0.02, 3.4, 31.91], [2.13, 1.3, 31.99], [3.58, 5.71, 48.64], [2.2, 7.5, 48.7], [1.74, 7.61, 46.92], [4.29, 7.46, 46.91], [2.13, 5.48, 46.87], [3.69, 5.62, 44.94], [2.19, 7.49, 44.97], [1.74, 7.66, 43.1], [4.31, 7.49, 43.1], [2.09, 5.46, 43.1], [3.71, 5.64, 41.21], [2.18, 7.49, 41.22], [1.74, 7.66, 39.33], [4.31, 7.49, 39.33], [2.09, 5.46, 39.33], [3.71, 5.64, 37.44], [2.18, 7.49, 37.44], [1.76, 7.57, 35.56], [0.01, 7.59, 35.52], [2.06, 5.52, 35.57], [3.83, 5.64, 33.27], [2.21, 7.57, 33.63], [1.75, 7.92, 31.83], [0.02, 7.67, 31.84], [2.06, 5.32, 31.75]], "relaxed_positions_A": [[4.31, 0.46, 8.08], [2.15, 1.74, 7.3], [2.16, 3.03, 9.64], [0.0, 4.57, 9.77], [0.0, 0.01, 11.91], [2.16, 1.55, 11.87], [2.16, 3.05, 14.06], [0.0, 4.58, 14.06], [0.0, 0.0, 16.22], [2.16, 1.53, 16.22], [2.16, 3.05, 18.38], [0.0, 4.58, 18.38], [0.0, 0.0, 20.54], [2.16, 1.53, 20.54], [2.16, 3.05, 22.7], [0.0, 4.58, 22.7], [0.0, 12.11, 24.94], [2.16, 1.4, 24.76], [2.15, 2.87, 26.89], [4.31, 4.37, 26.73], [4.3, 0.4, 29.49], [2.14, 1.95, 29.33], [4.31, 6.57, 8.08], [2.15, 7.85, 7.3], [2.16, 9.14, 9.64], [0.0, 10.68, 9.77], [0.0, 6.12, 11.91], [2.16, 7.66, 11.87], [2.16, 9.16, 14.06], [0.0, 10.69, 14.06], [0.0, 6.11, 16.22], [2.16, 7.64, 16.22], [2.16, 9.16, 18.38], [0.0, 10.69, 18.38], [0.0, 6.11, 20.54], [2.16, 7.64, 20.54], [2.16, 9.16, 22.7], [0.0, 10.69, 22.7], [4.32, 6.2, 24.81], [2.16, 7.74, 24.92], [2.15, 9.29, 27.13], [4.31, 10.84, 27.32], [0.06, 6.18, 28.51], [2.22, 7.48, 29.09], [3.58, 9.79, 48.64], [2.19, 11.59, 48.7], [1.74, 11.69, 46.91], [4.29, 11.54, 46.91], [2.12, 9.56, 46.87], [3.69, 9.71, 44.94], [2.18, 11.57, 44.97], [1.74, 11.74, 43.1], [4.31, 11.57, 43.1], [2.09, 9.54, 43.1], [3.71, 9.72, 41.21], [2.17, 11.57, 41.21], [1.74, 11.74, 39.32], [4.31, 11.57, 39.33], [2.09, 9.54, 39.33], [3.71, 9.72, 37.44], [2.17, 11.57, 37.44], [1.72, 11.75, 35.59], [4.29, 11.59, 35.59], [2.14, 9.52, 35.56], [3.73, 9.6, 33.8], [2.01, 11.49, 33.67], [1.79, 11.72, 31.89], [0.05, 11.78, 31.24], [2.05, 9.71, 31.72], [3.58, 1.65, 48.64], [2.19, 3.44, 48.7], [1.74, 3.55, 46.91], [4.29, 3.39, 46.91], [2.12, 1.42, 46.87], [3.69, 1.56, 44.94], [2.18, 3.42, 44.97], [1.74, 3.59, 43.1], [4.31, 3.43, 43.1], [2.09, 1.4, 43.1], [3.71, 1.57, 41.21], [2.17, 3.42, 41.21], [1.74, 3.59, 39.32], [4.31, 3.43, 39.33], [2.09, 1.4, 39.33], [3.71, 1.57, 37.44], [2.17, 3.42, 37.44], [1.75, 3.65, 35.56], [-0.0, 3.49, 35.55], [2.08, 1.38, 35.57], [3.82, 1.66, 33.65], [2.2, 3.39, 33.7], [1.77, 3.54, 31.85], [0.02, 3.41, 31.9], [2.13, 1.3, 31.98], [3.58, 5.72, 48.64], [2.19, 7.51, 48.7], [1.74, 7.62, 46.91], [4.29, 7.46, 46.91], [2.12, 5.49, 46.87], [3.69, 5.63, 44.94], [2.18, 7.5, 44.97], [1.74, 7.67, 43.1], [4.31, 7.5, 43.1], [2.09, 5.47, 43.1], [3.71, 5.64, 41.21], [2.17, 7.49, 41.21], [1.74, 7.67, 39.32], [4.31, 7.5, 39.33], [2.09, 5.47, 39.33], [3.71, 5.64, 37.44], [2.17, 7.49, 37.44], [1.76, 7.59, 35.55], [0.01, 7.6, 35.51], [2.06, 5.53, 35.56], [3.82, 5.65, 33.29], [2.22, 7.58, 33.63], [1.75, 7.92, 31.83], [0.01, 7.67, 31.84], [2.06, 5.34, 31.76]], "largest_force_eV_per_A": 0.056}, "notes_on_the_results": {"warnings": ["The slab of PbTiO₃ carries a field, by which its levels are put 0.14 eV lower at the interface than in its middle. The values are less sure for that.", "In the slab of PbTiO₃, the elements' potentials have shifted from the bulk's by amounts that differ by 0.27 eV, and their mean places its edges."]}, "run_times": ["structure search with the learned potential PET-MAD and D3 (119 atoms): 225 s on 16 vCPUs (Intel Xeon).", "r²SCAN+rVV10 potentials and edges of a bulk crystal in our DFT code, 2 runs (2 to 5 atoms): 4 s each on 16 vCPUs (AMD EPYC).", "HSE06 band edges of a bulk crystal in our DFT code, 2 runs (2 to 5 atoms): 8 to 10 s each on 16 vCPUs (AMD EPYC).", "r²SCAN+rVV10 relaxation of a slab in our DFT code, 5 runs (44 to 119 atoms): 38 to 314 s each on 16 vCPUs (AMD EPYC, Intel Xeon).", "r²SCAN+rVV10 single point of a slab in our DFT code, 5 runs (44 to 119 atoms): 27 to 205 s each on 16 vCPUs (AMD EPYC, Intel Xeon)."]}